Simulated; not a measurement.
{"property": "binding of a point defect to a dislocation", "host": "Cu", "host_structure": "fcc", "dislocation": "1/2⟨110⟩ edge dislocation", "burgers_vector": "1/2⟨110⟩, 2.52 Å long", "line": "⟨112⟩", "glide_plane": "{111}", "defect": "Ru in place of Cu", "series": ["Substitutes for Cu, and its vacancy, at the 1/2⟨110⟩ edge dislocation in Cu, by defect", "Ru in place of Cu at the dislocations of Cu, by dislocation", "Substitutional Ru at the 1/2⟨110⟩ edge dislocation in fcc elements, by host"], "definition": "The defect's energy in the perfect crystal less that at its best place found at the core, each over the same cell without it, so that a positive value means attraction. The defect is defined by the atoms added and removed, and may take any shape.", "cell": "A periodic cell of 744 atoms, 8.7 Å long along the line, has two straight dislocations of opposite sign. Each lies 22 Å from the nearest other, and the cell was strained to cancel its mean normal stresses across the line, which leaves shear stresses of up to 0.7 GPa. Like dislocations repeat every 39 Å on a glide plane, which makes a split or spread core narrower than a lone one. One dislocation takes the defect.", "method": "Plane-wave PAW DFT in our DFT code, at 0 K, with no vibrations or spin–orbit coupling. Every run has a cutoff of 330 eV (the middle of its fade, and below the program's default for many elements), with our DFT code's larger frozen core for Cu, and Gaussian smearing of 0.25 eV. PBEsol relaxed the structures, at its own lattice. The values in r²SCAN and RPBE are single points on those, scaled to each one's own volume. Each supercell's energy follows our DFT code's search for lower electronic states, magnetic ones included. The reference is a perfect supercell of 288 atoms with the same length along the line. Forces are under 0.02 eV/Å, with the atoms over 10 Å across the line from the defect held, on a 1×1×2 k-mesh that is shifted by a quarter step. Half-shifted meshes of 2×2×7 and 3×3×7 in the two cells, run from the same moments with no new search, change PBEsol's binding by -0.13 eV, which is added to each method's value. They also decide between places within 0.08 eV.", "search": "At the core the learned potential PET-MAD made 47 relaxations, from unlike sites and from random leaps. DFT relaxed 5 structures: the lowest of those and some sites picked for their strain or bonding. The perfect crystal was searched likewise, with 1 in DFT.", "known_errors": "This kind of calculation narrowly missed its check against measurements. r²SCAN gave 9 of 13 bindings within a factor of 1.5 (median error 18%), while H in Al, N in Fe, O in Ta and Ag in Al were 36 to 70% too weak. Differences between like cases had 13 of 16 signs right, but a median error of 53%, where 50% was allowed. That covers only the hosts Al, Fe, Ni, Cu, Ag, Ta and W. In a test with embedded-atom potentials, this cell bound a vacancy 16% more strongly in Al and 26% more strongly in Cu than a cell over twice as wide. In 5 DFT repeats, a line at least half as long again changed the binding by 0.015 eV (3%) on average. In 11 random cases, a search twice as wide and from another seed changed none by over 0.03 eV (3%). On nine bindings in Al, Cu, Mo and W, eight of them in smaller cells, r²SCAN in VASP differed by 0.012 eV (2%) on average, and by at most 0.035 eV (9%). On 27 in Al, Nb and Ta it differed by 0.029 eV (4%) on average, and most for Fe, whose moments differed too: by 0.12 eV (14%) in Ta, and by 0.23 eV in Nb, where our DFT code found no binding. In 58 tests of r²SCAN, PBEsol and RPBE on small cells, these settings gave forces within 0.5% of those at 600 eV with the default cores.", "binding_energy_eV": {"PBEsol": 0.06, "r²SCAN": 0.07, "RPBE": -0.01}, "agreement": "At least one is within 0.03 eV of zero, so the sign is unsure. They span 0.08 eV, or 171% of their mean size.", "by_place": {"about": "PBEsol's binding at each unlike place that it relaxed, on the relaxations' mesh, plus the finer meshes' change of the best place's binding. So the other rows can be 0.1 eV off.", "columns": ["x from the core's middle (Å)", "y", "the clean site's volume (% over the crystal's)", "nearest atoms", "binding (eV)"], "rows": [[4.1, 1.3, 5.9, "13 Cu at 2.48–2.93 Å", 0.06], [2.8, 1.3, 5.2, "13 Cu at 2.49–3.08 Å", 0.04], [15.9, -0.4, 0.0, "12 Cu at 2.54–2.55 Å", -0.01, "between the dislocations"], [-4.8, -2.9, -2.6, "12 Cu at 2.48–2.57 Å", -0.11], [4.8, -0.8, -2.5, "12 Cu at 2.44–3.04 Å", -0.19]]}, "structures_in_PBEsol": {"about": "Of the main states. Atoms are given in Å from the guest, with z along the line, and at the core y normal to {111}. The crystal's nearest neighbours are 2.52 Å apart. A Löwdin charge depends on its basis, and suits only a comparison of the two places.", "clean_core": {"atoms_unlike_the_crystal's_by_common_neighbour_analysis_in_4.36_ang_of_line": {"bcc": 2, "hcp": 10, "other": 8}}, "at_the_core": {"ang_from_the_core's_middle": 4.3, "side": "away from the extra half-plane (stretched)", "clean_site's_Voronoi_volume_percent_over_the_crystal's": 5.9, "nearest_atoms": "13 Cu at 2.48–2.93 Å", "ang_off_its_site": 0.03, "host_atoms_that_moved_over_0.3_bonds": 0, "Lowdin_charge_e": -0.48, "moment_added_to_the_cell_muB": 0.0, "atoms": ["Ru 0.00 0.00 0.00", "Cu -0.50 -2.14 -1.15", "Cu 0.72 -2.12 1.15", "Cu 1.29 2.10 0.60", "Cu -1.39 2.05 0.63", "Cu 1.38 0.04 2.15", "Cu -1.36 0.00 -2.17", "Cu -0.05 2.05 -1.58", "Cu -1.38 0.02 2.23", "Cu 1.36 0.06 -2.25", "Cu 2.69 0.11 -0.08", "Cu -2.71 0.02 0.05", "Cu -1.66 -2.06 0.98", "Cu 1.88 -2.01 -0.99", "Cu -0.04 2.03 2.78", "Cu -2.71 2.02 -1.55", "Cu 2.60 2.13 -1.61", "Cu -2.88 -2.05 -1.25"]}, "in_the_perfect_crystal": {"nearest_atoms": "12 Cu at 2.54–2.55 Å", "ang_off_its_site": 0.0, "host_atoms_that_moved_over_0.3_bonds": 0, "Lowdin_charge_e": -0.5, "moment_added_to_the_cell_muB": 0.0, "atoms": ["Ru 0.00 0.00 0.00", "Cu 0.00 2.08 -1.47", "Cu 1.27 0.00 -2.20", "Cu 0.00 -2.08 1.47", "Cu -1.27 0.00 2.20", "Cu -1.28 0.00 -2.20", "Cu -1.27 2.08 0.73", "Cu 1.28 0.00 2.20", "Cu 1.27 2.08 0.73", "Cu 1.27 -2.08 -0.73", "Cu -2.55 0.00 0.00", "Cu -1.28 -2.08 -0.73", "Cu 2.55 0.00 0.00", "Cu 0.00 2.06 2.91", "Cu 0.00 -2.06 -2.90", "Cu 2.52 2.06 -1.46", "Cu -2.52 -2.06 1.46", "Cu -2.52 2.06 -1.46", "Cu 2.52 -2.06 1.46"]}}, "run_times": ["PBEsol relaxation of the host alone in the dipole's cell, with a search for lower electronic states, in our DFT code (744 atoms): 177 s on one H200.", "a search of a defect's sites and shapes, with the learned potential PET-MAD, 2 runs (288 to 744 atoms): 121 to 177 s each on 16 vCPUs (AMD EPYC).", "PBEsol relaxation of the defect in the dipole's cell, with a search for lower electronic states, in our DFT code (744 atoms): 200 s on one H100.", "PBEsol relaxation of the defect in the dipole's cell, with a search for lower electronic states, in our DFT code, 4 runs (744 atoms): 187 to 194 s each on one H200.", "PBEsol single point of the host alone in the dipole's cell, on a finer mesh, in our DFT code (744 atoms): 81 s on one H200.", "PBEsol single point of the defect in the dipole's cell, on a finer mesh, in our DFT code, 2 runs (744 atoms): 96 to 99 s each on one H200.", "r²SCAN single point of the defect in the dipole's cell, with a search for lower electronic states, in our DFT code (744 atoms): 342 s on one H200.", "r²SCAN single point of the host alone in the dipole's cell, with a search for lower electronic states, in our DFT code (744 atoms): 252 s on one H200.", "RPBE single point of the defect in the dipole's cell, with a search for lower electronic states, in our DFT code (744 atoms): 191 s on one H200.", "RPBE single point of the host alone in the dipole's cell, with a search for lower electronic states, in our DFT code (744 atoms): 149 s on one H200.", "PBEsol relaxation of the host alone in the perfect supercell, with a search for lower electronic states, in our DFT code (288 atoms): 675 s on 16 vCPUs (AMD EPYC).", "PBEsol relaxation of the defect in the perfect supercell, with a search for lower electronic states, in our DFT code (288 atoms): 895 s on 16 vCPUs (AMD EPYC).", "PBEsol single point of the host alone in the perfect supercell, on a finer mesh, in our DFT code (288 atoms): 26 s on one H200.", "PBEsol single point of the defect in the perfect supercell, on a finer mesh, in our DFT code (288 atoms): 28 s on one H200.", "r²SCAN single point of the defect in the perfect supercell, with a search for lower electronic states, in our DFT code (288 atoms): 1,500 s on 16 vCPUs (AMD EPYC).", "r²SCAN single point of the host alone in the perfect supercell, with a search for lower electronic states, in our DFT code (288 atoms): 1,146 s on 16 vCPUs (AMD EPYC).", "RPBE single point of the defect in the perfect supercell, with a search for lower electronic states, in our DFT code (288 atoms): 820 s on 16 vCPUs (AMD EPYC).", "RPBE single point of the host alone in the perfect supercell, with a search for lower electronic states, in our DFT code (288 atoms): 707 s on 16 vCPUs (AMD EPYC)."]}